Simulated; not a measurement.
{"series": "Paramagnetic defects on a site of O in monoclinic ZrO₂, at the charge +3", "what_changes": "what is there (a small v is a vacancy)", "about": "These values are gathered from the members' own records, and the series may have further members that aren't given here. A pair of members is compared in the methods that have both. The methods disagree on it if two put it in opposite orders, each by more than any stated margin, and it's otherwise too close to tell if one is within that margin. Signs are counted likewise. A percentage is null where the mean size is within the margin. Agreement between methods doesn't show that they're right.", "quantities": [{"quantity": "the principal hyperfine coupling of ¹⁷O, for the shell and along the axis where it's largest in HSE06, in MHz", "methods_and_checks": ["These are calculated by DFT in VASP, in HSE06, a dielectric-dependent PBE0, r²SCAN and PBEsol, all at HSE06's static structure, with no spin–orbit coupling. Even in the hybrids, a small isotropic part can be off by tens of per cent or more for that reason, as each record's tests on radicals show. Each cell has one k-point. For the same spin density a coupling goes as 1/S. Against measured couplings, HSE06's median error in size was 7% for nuclei other than transition-metal guests' own, which passed our check, and 39% for those, which missed it: d³ and d⁵ ions were too small, and the d⁷ and d⁸ ions of Co, Ni and Cu too large."], "members": [{"member": "C_O, S = 1/2", "note": "on site 2 of O's 2 kinds (3 Zr at a mean 2.09 Å in the crystal); a small coupling of Zr is rough", "HSE06": -49.0, "DD-PBE0": -47.7, "r²SCAN": -55.3, "PBEsol": -40.4}, {"member": "S_O, S = 1/2", "note": "on site 2 of O's 2 kinds (3 Zr at a mean 2.09 Å in the crystal); a small coupling of Zr is rough; never the lowest charge", "HSE06": -71.4, "DD-PBE0": -69.0, "r²SCAN": -73.9, "PBEsol": -55.6}, {"member": "Se_O, S = 1/2", "note": "on site 2 of O's 2 kinds (3 Zr at a mean 2.09 Å in the crystal); a small coupling of Zr is rough; never the lowest charge", "HSE06": -76.2, "DD-PBE0": -73.6, "r²SCAN": -80.0, "PBEsol": -60.0}], "agreement": {"margin": 1.0, "all methods": {"on_each_member's_sign": {"agree": 3, "disagree": 0}, "on_each_pair's_order": {"agree": 3, "disagree": 0}}, "DD-PBE0 against HSE06": {"on_each_member's_sign": {"agree": 3, "disagree": 0}, "on_each_pair's_order": {"agree": 3, "disagree": 0}, "mean_difference": 2.1, "mean_absolute_difference_as_percent_of_the_mean_size": 3.2, "mean_absolute_difference_in_changes_between_members_as_percent_of_their_mean_size": 4.8}, "r²SCAN against HSE06": {"on_each_member's_sign": {"agree": 3, "disagree": 0}, "on_each_pair's_order": {"agree": 3, "disagree": 0}, "mean_difference": -4.2, "mean_absolute_difference_as_percent_of_the_mean_size": 6.4, "mean_absolute_difference_in_changes_between_members_as_percent_of_their_mean_size": 14.0}, "PBEsol against HSE06": {"on_each_member's_sign": {"agree": 3, "disagree": 0}, "on_each_pair's_order": {"agree": 3, "disagree": 0}, "mean_difference": 13.5, "mean_absolute_difference_as_percent_of_the_mean_size": 20.7, "mean_absolute_difference_in_changes_between_members_as_percent_of_their_mean_size": 27.9}}}, {"quantity": "the principal hyperfine coupling of ⁹¹Zr, for the shell and along the axis where it's largest in HSE06, in MHz", "methods_and_checks": ["These are calculated by DFT in VASP, in HSE06, a dielectric-dependent PBE0, r²SCAN and PBEsol, all at HSE06's static structure, with no spin–orbit coupling. Even in the hybrids, a small isotropic part can be off by tens of per cent or more for that reason, as each record's tests on radicals show. Each cell has one k-point. For the same spin density a coupling goes as 1/S. Against measured couplings, HSE06's median error in size was 7% for nuclei other than transition-metal guests' own, which passed our check, and 39% for those, which missed it: d³ and d⁵ ions were too small, and the d⁷ and d⁸ ions of Co, Ni and Cu too large."], "members": [{"member": "C_O, S = 1/2", "note": "on site 2 of O's 2 kinds (3 Zr at a mean 2.09 Å in the crystal); a small coupling of Zr is rough", "HSE06": -55.7, "DD-PBE0": -54.8, "r²SCAN": -49.6, "PBEsol": -53.5}, {"member": "S_O, S = 1/2", "note": "on site 2 of O's 2 kinds (3 Zr at a mean 2.09 Å in the crystal); a small coupling of Zr is rough; never the lowest charge", "HSE06": -9.39, "DD-PBE0": -9.32, "r²SCAN": -9.36, "PBEsol": -9.9}, {"member": "Se_O, S = 1/2", "note": "on site 2 of O's 2 kinds (3 Zr at a mean 2.09 Å in the crystal); a small coupling of Zr is rough; never the lowest charge", "HSE06": -18.3, "DD-PBE0": -17.9, "r²SCAN": -19.4, "PBEsol": -19.3}], "agreement": {"margin": 1.0, "all methods": {"on_each_member's_sign": {"agree": 3, "disagree": 0}, "on_each_pair's_order": {"agree": 3, "disagree": 0}}, "DD-PBE0 against HSE06": {"on_each_member's_sign": {"agree": 3, "disagree": 0}, "on_each_pair's_order": {"agree": 3, "disagree": 0}, "mean_difference": 0.457, "mean_absolute_difference_as_percent_of_the_mean_size": 1.6, "mean_absolute_difference_in_changes_between_members_as_percent_of_their_mean_size": 1.8}, "r²SCAN against HSE06": {"on_each_member's_sign": {"agree": 3, "disagree": 0}, "on_each_pair's_order": {"agree": 3, "disagree": 0}, "mean_difference": 1.68, "mean_absolute_difference_as_percent_of_the_mean_size": 8.7, "mean_absolute_difference_in_changes_between_members_as_percent_of_their_mean_size": 15.5}, "PBEsol against HSE06": {"on_each_member's_sign": {"agree": 3, "disagree": 0}, "on_each_pair's_order": {"agree": 3, "disagree": 0}, "mean_difference": 0.23, "mean_absolute_difference_as_percent_of_the_mean_size": 4.4, "mean_absolute_difference_in_changes_between_members_as_percent_of_their_mean_size": 6.9}}}]}